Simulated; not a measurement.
{"film": "amorphous In–Ga–Zn oxide (In:Ga:Zn = 4:2:3)", "defect": "an oxygen vacancy", "series": "Oxygen vacancies in amorphous In–Ga–Zn oxide (In:Ga:Zn = 4:2:3), from site to site", "method": "Plane-wave PAW DFT in our DFT code, at the one k-point (¼, ¼, ¼) and at the film's own fixed lattice. r²SCAN found the structures, with the middle of a smooth cutoff at 330 eV in the searches and then at 540 eV. HSE06, DD-PBE0 and HISS are single points at those structures, at 510 eV. DD-PBE0 has 1/ε∞ = 0.267 of exact exchange, by the film's calculated ε∞, and HISS is a double range-separated hybrid. An even number of electrons was relaxed without spin, and then tested for a lower magnetic state in r²SCAN, but in the hybrids only at saddles with a narrow gap. \"HSE06, relaxed\" is no single point, but has each structure converged again in HSE06. At each charge DFT relaxed starting structures about the site, and for a full shell that stayed there a learned potential proposed more. The lowest form at the site was taken, which needn't be the lowest in the cell. Where hops were searched, it then settled, step by step, into any lower minimum that it reaches with its electrons kept, either over less than 0.2 eV or, if that minimum is no hop away, by a way no higher than its lowest hop. Values are for the settled form unless they say otherwise. A vacancy lies at that O site of the perfect film which is left over when all O are matched to those by the least movement, so it can move while trapped electrons stay on some of the same metals. An ionised one often settles at another site, and its main level then includes that move. Annealing, which wasn't done, would let an ionised one find lower sites and the glass close up further about it, and so raise its levels. A hop moves an O or H by over 1.5 Å to another site, or changes what an H is bonded to. It keeps any trapped electrons at every minimum and saddle on its way, and in r²SCAN has a barrier back of at least 0.15 eV. Its barrier is r²SCAN's highest saddle over the start, with no zero-point energy or correction for images. Where it has several, those within 0.1 eV of that one were tested too, and some lower ones, as where its prefactor is large. Its rate adds the waiting time over any of them that lengthens the wait by a quarter or more in some method. An untested one may still be the slowest. A rate is along that one way, and counts no time in any minimum but the start. A hop's end may fall further. A single hop may be undone, so these aren't the activation energies of diffusion. Climbing-image nudged elastic bands (NEBs) ran towards the likeliest neighbouring minima. A saddle was sought at each hump, and any that converged was relaxed down both sides, until saddles, or NEBs with no hump, joined the two ends, or a few rounds had run. The lowest hops found are given, with each sort of end in turn. Rates are from harmonic transition-state theory with quantum modes and no thermal expansion, times Skodje and Truhlar's tunnelling factor for a parabolic barrier. A prefactor is one saddle's rate divided by exp(−barrier/kT), so it includes the zero-point energy, which the barrier leaves out. Every method's rate has r²SCAN's prefactor, in which any other mode within 15 cm⁻¹ of zero counts as 15. The modes are the whole cell's, at the lower cutoff. Structures and charges are r²SCAN's. In, Ga and Zn count as bonded to O within 2.65, 2.35 and 2.5 Å, and to H within 2.45, 2.2 and 2.25. A bond to O is broken or made if it passes that by 0.15 Å on both sides. Coordinates are in Å from the O, the vacant site, the H or the middle of two H.", "film's_making": "The film is modelled by 6 cubic, periodic and stoichiometric cells of 168 atoms, with no surface and no hydrogen of their own. A learned potential cooled each from a melt, at 10 K/ps from 1,900 to 700 K, at no pressure. 2 more of this film's cells were dropped for beginning to crystallise. r²SCAN relaxed the cells to zero pressure, though a cube keeps a shear stress of about 1 GPa, and aged them: it put a vacancy (neutral, and +2) or a proton at each O, or a hydride beside each metal atom, relaxed, undid that and relaxed again, and kept any form that was over 0.04 eV lower with no O–O or metal–metal bond. A wider search can still find lower ones. A sputtered or ALD film isn't made so, and its structure may differ.", "known_errors": "At 34 sites r²SCAN's search was repeated with twice the effort and another seed. Of their 50 lowest barriers, 37 stayed within 0.05 eV. The rest moved by a median of 24%, and three several-fold, mostly as the defect began in another form. At the full cutoff and with opposite finite differences, 12 hops' r²SCAN prefactors moved by 0.08 of a decade (root mean square; 20%), but the harmonic approximation itself wasn't tested. Converged again in cells eight times as large, in r²SCAN at the lower cutoff, 61 barriers moved by 0.10 eV (root mean square; 12% of their mean), and most where the defect rearranges the film widely. Nine more had saddles whose filled level lay over r²SCAN's conduction edge or within 0.3 eV of it, and at least four of those ionised. Even with their electrons kept at the defect, the nine fell by 25% on average (17% in HSE06 at those structures), and two by over 75%. At the same structures, 31 r²SCAN barriers differed in VASP by 0.05 eV (root mean square; 6%). Against the RPA at the same structures, 36 barriers of defects with H were on average 12% lower in r²SCAN, and 7 to 8% in HSE06 and DD-PBE0, while HISS's scattered by 12%. For 24 of bare vacancies, the root mean square difference was 5% in HSE06 and DD-PBE0, 10% in r²SCAN and 14% in HISS. ", "lab_check": "We found no measured barrier or rate that is known to be this defect's, so these values are unchecked. Models of films' anneals and transistors' drift that were built on like calculations have missed their tests against measurements.", "cell": {"atoms": "In32 Ga16 Zn24 O96", "side_Å": 13.03, "film's_density_g/cm³": 6.04}, "site": "cell 6, site 97 (InGaZn), an O that was chosen at random, apart from its cell's others", "charges": [{"charge": "+2", "start": {"vacant_O_site_in_the_perfect_film": {"its_metals_(and_how_many_O_each_has)": "Ga at 1.83 Å (4 O), Zn at 1.96 Å (4 O), In at 2.10 Å (5 O)", "Bader_charge_e": -1.28, "electron's_potential_energy_over_the_mean_at_O_eV": -0.13}}, "search": "12 relaxations at neighbouring places, 27 NEBs and 24 saddles", "hops": [{"hop": "the vacancy moves", "saddles_on_the_way": 1, "film's_change": {"furthest_move": "O by 2.10 Å", "move_over_0.5_Å": "4 O, 1 Zn, 1 Ga and 1 In", "bonds_broken": "1 In–O, 3 Ga–O and 2 Zn–O", "bonds_made": "2 In–O and 2 Zn–O"}, "saddle": {"its_unstable_mode_moves_most": "O", "moving_O's_metals": "Zn at 1.96 Å (4 O), In at 2.05 Å (4 O), Zn at 2.23 Å (4 O), Ga at 2.33 Å (5 O)", "atoms_within_3.5_Å_of_the_moving_O_xyz": "O 0.00 0.00 0.00; Zn -1.55 0.33 1.15; In 0.55 -1.58 -1.19; Zn 1.31 -0.34 1.76; Ga 1.06 2.08 -0.01; O 2.37 0.86 0.45; O -0.19 0.37 2.71; O -2.16 -1.29 -1.32; In -2.08 0.70 -1.98; O -0.34 2.79 1.08; O -2.75 1.32 -0.04; O 1.83 -0.46 -2.49; O 1.31 2.46 -1.85; O 2.53 -2.24 -0.51", "imaginary_wavenumber_cm⁻¹": 103}, "end": {"metals_about_the_emptied_site": "In2GaZn"}, "end_over_the_start_eV": {"r²SCAN": 0.02, "HSE06": -0.14, "DD-PBE0": -0.15, "HISS": -0.25, "HSE06, relaxed": -0.15}, "barrier_eV": {"r²SCAN": 0.48, "HSE06": 0.4, "DD-PBE0": 0.39, "HISS": 0.35, "HSE06, relaxed": 0.39}, "barrier's_range_across_methods": {"eV": 0.13, "percent_of_their_mean": 33}, "zero-point_change_eV": 0.02, "rates": {"100 °C": {"prefactor_THz": 1.4, "log10_of_the_rate_per_second": {"r²SCAN": 5.6, "HSE06": 6.8, "DD-PBE0": 6.9, "HISS": 7.4, "HSE06, relaxed": 6.9}, "range_in_decades": 1.8}, "250 °C": {"prefactor_THz": 1.6, "log10_of_the_rate_per_second": {"r²SCAN": 7.6, "HSE06": 8.4, "DD-PBE0": 8.4, "HISS": 8.8, "HSE06, relaxed": 8.5}, "range_in_decades": 1.3}, "400 °C": {"prefactor_THz": 1.7, "log10_of_the_rate_per_second": {"r²SCAN": 8.6, "HSE06": 9.3, "DD-PBE0": 9.3, "HISS": 9.6, "HSE06, relaxed": 9.3}, "range_in_decades": 1.0}}}, {"hop": "the vacancy moves", "saddles_on_the_way": 2, "at_the_highest": "a rearrangement on the way", "film's_change": {"furthest_move": "O by 2.45 Å", "move_over_0.5_Å": "4 O, 3 In, 2 Zn and 1 Ga", "bonds_broken": "4 In–O, 1 Ga–O and 2 Zn–O", "bonds_made": "3 In–O, 1 Ga–O and 4 Zn–O"}, "saddle": {"its_unstable_mode_moves_most": "In", "moving_O's_metals": "Ga at 1.88 Å (4 O), In at 2.19 Å (5 O), In at 2.56 Å (6 O)", "atoms_within_3.5_Å_of_the_moving_O_xyz": "O 0.00 0.00 0.00; Ga 0.88 -0.71 1.50; In -2.02 -0.81 0.23; In -0.01 -0.82 -2.42; In 0.28 2.49 -0.90; O 0.00 1.34 -2.61; O -1.19 -2.53 1.12; O -2.02 -1.35 -1.81; O 2.09 0.45 2.22; O -2.97 1.06 0.63; O 2.41 2.19 -0.51; O -0.01 -1.04 3.13; O 1.56 -2.51 1.54; O 2.08 -0.50 -2.66", "imaginary_wavenumber_cm⁻¹": 70}, "end": {"metals_about_the_emptied_site": "In2Zn"}, "end_over_the_start_eV": {"r²SCAN": -0.22, "HSE06": -0.21, "DD-PBE0": -0.19, "HISS": -0.03, "HSE06, relaxed": -0.19}, "barrier_eV": {"r²SCAN": 0.6, "HSE06": 0.72, "DD-PBE0": 0.76, "HISS": 0.95, "HSE06, relaxed": 0.75}, "barrier's_range_across_methods": {"eV": 0.35, "percent_of_their_mean": 46}, "zero-point_change_eV": -0.07, "other_saddles_that_slow_it": [{"over_r²SCAN's_highest_eV": {"r²SCAN": -0.01, "HSE06": -0.09, "DD-PBE0": -0.09, "HISS": -0.1}, "imaginary_wavenumber_cm⁻¹": 69, "zero-point_change_eV": -0.07, "prefactor_THz": {"100 °C": 36.0, "250 °C": 29.0, "400 °C": 26.0}}], "rates": {"100 °C": {"prefactor_THz": 23.0, "log10_of_the_rate_per_second": {"r²SCAN": 5.0, "HSE06": 3.6, "DD-PBE0": 3.1, "HISS": 0.5, "HSE06, relaxed": 3.3}, "range_in_decades": 4.6}, "250 °C": {"prefactor_THz": 18.0, "log10_of_the_rate_per_second": {"r²SCAN": 7.3, "HSE06": 6.2, "DD-PBE0": 5.9, "HISS": 4.0, "HSE06, relaxed": 6.0}, "range_in_decades": 3.2}, "400 °C": {"prefactor_THz": 16.0, "log10_of_the_rate_per_second": {"r²SCAN": 8.5, "HSE06": 7.7, "DD-PBE0": 7.5, "HISS": 6.0, "HSE06, relaxed": 7.6}, "range_in_decades": 2.5}}, "notes": ["Its rates count the other saddle given too, while the barrier and the prefactor beside them are those of r²SCAN's highest alone. A height over it is from single points at both saddles, as the search left them, with spin tested only at a narrow gap. Relaxed HSE06 takes HSE06's."]}, {"hop": "the vacancy moves", "saddles_on_the_way": 1, "film's_change": {"furthest_move": "O by 2.19 Å", "move_over_0.5_Å": "8 O, 2 Ga and 2 Zn", "bonds_broken": "4 Ga–O and 2 Zn–O", "bonds_made": "3 In–O, 1 Ga–O and 2 Zn–O"}, "saddle": {"its_unstable_mode_moves_most": "O", "moving_O's_metals": "Zn at 1.95 Å (3 O), In at 2.14 Å (6 O)", "atoms_within_3.5_Å_of_the_moving_O_xyz": "O 0.00 0.00 0.00; Zn -0.03 1.67 1.00; In 2.12 -0.20 -0.22; Ga -0.78 -2.35 0.11; In -0.50 1.24 -2.29; O 1.58 0.68 -2.14; O -1.40 -1.88 -1.52; O 1.89 1.82 1.18; O -0.93 -2.18 1.93; O -2.73 0.18 2.08", "imaginary_wavenumber_cm⁻¹": 138}, "end": {"metals_about_the_emptied_site": "InGaZn"}, "end_over_the_start_eV": {"r²SCAN": 0.86, "HSE06": 0.78, "DD-PBE0": 0.78, "HISS": 0.79, "HSE06, relaxed": 0.78}, "barrier_eV": {"r²SCAN": 1.23, "HSE06": 1.26, "DD-PBE0": 1.29, "HISS": 1.44, "HSE06, relaxed": 1.25}, "barrier's_range_across_methods": {"eV": 0.21, "percent_of_their_mean": 17}, "zero-point_change_eV": -0.01, "rates": {"100 °C": {"prefactor_THz": 3.2, "log10_of_the_rate_per_second": {"r²SCAN": -4.1, "HSE06": -4.5, "DD-PBE0": -4.9, "HISS": -7.0, "HSE06, relaxed": -4.3}, "range_in_decades": 2.9}, "250 °C": {"prefactor_THz": 3.2, "log10_of_the_rate_per_second": {"r²SCAN": 0.7, "HSE06": 0.3, "DD-PBE0": 0.1, "HISS": -1.4, "HSE06, relaxed": 0.5}, "range_in_decades": 2.1}, "400 °C": {"prefactor_THz": 3.2, "log10_of_the_rate_per_second": {"r²SCAN": 3.3, "HSE06": 3.1, "DD-PBE0": 2.9, "HISS": 1.7, "HSE06, relaxed": 3.2}, "range_in_decades": 1.6}}}]}, {"charge": "0", "start": {"vacant_O_site_in_the_perfect_film": {"its_metals_(and_how_many_O_each_has)": "Ga at 1.83 Å (4 O), Zn at 1.96 Å (4 O), In at 2.10 Å (5 O)", "Bader_charge_e": -1.28, "electron's_potential_energy_over_the_mean_at_O_eV": -0.13}, "trapped_electrons": {"of_the_highest_filled_level": "In with 3 O has 27% (and gains 0.83 e), Zn with 3 O has 15% (and gains 0.27 e)", "closest_of_those_metals": "In–Zn at 2.67 Å, against 3.14 in the perfect film"}}, "search": "13 relaxations at neighbouring places, 31 NEBs and 28 saddles", "ionising": "It can give electrons to the conduction band. In r²SCAN the lowest such way found has its top 0.44 eV over the start. That is only an upper bound, and has no rate, since the band lies well over its true edge at this k-point. That way is lower than any hop that was found at this charge, so in r²SCAN it would probably ionise first.", "hops": [{"hop": "the vacancy moves", "saddles_on_the_way": 1, "film's_change": {"furthest_move": "O by 3.15 Å", "move_over_0.5_Å": "6 O, 1 Ga, 1 In and 2 Zn", "bonds_broken": "3 In–O, 1 Ga–O and 3 Zn–O", "bonds_made": "4 In–O and 3 Zn–O"}, "saddle": {"its_unstable_mode_moves_most": "O", "moving_O's_metals": "Ga at 1.89 Å (3 O), In at 2.09 Å (5 O), In at 2.43 Å (5 O)", "atoms_within_3.5_Å_of_the_moving_O_xyz": "O 0.00 0.00 0.00; Ga -1.50 0.48 1.04; In 0.94 1.22 -1.40; In -1.11 -2.13 -0.38; O 1.11 -2.34 -0.91; Ga 1.77 -2.04 0.82; O -0.80 0.30 2.80; O -1.32 1.73 -2.09; O -1.68 2.35 1.41; O 0.82 0.13 -3.19; O 2.89 -0.80 1.49; O 0.78 -2.32 2.41", "imaginary_wavenumber_cm⁻¹": 108}, "end": {"trapped_electrons": {"in_a_bond_whose_level_is_mixed_with_r²SCAN's_highest_valence_state,_or_lies_under_it": "In with 4 O (and gains 0.48 e), Ga with 3 O (and gains 0.70 e)", "closest_of_those_metals": "In–Ga at 2.76 Å, against 3.44 in the perfect film"}, "metals_about_the_emptied_site": "InGaZn"}, "end_over_the_start_eV": {"r²SCAN": -0.1, "HSE06": -0.05, "DD-PBE0": -0.08, "HISS": -0.23, "HSE06, relaxed": -0.02}, "barrier_eV": {"r²SCAN": 1.84, "HSE06": 2.19, "DD-PBE0": 2.27, "HISS": 2.64, "HSE06, relaxed": 2.22}, "barrier's_range_across_methods": {"eV": 0.81, "percent_of_their_mean": 36}, "zero-point_change_eV": -0.13, "rates": {"100 °C": {"prefactor_THz": 2000.0, "log10_of_the_rate_per_second": {"HSE06": -14.2, "DD-PBE0": -15.3, "HISS": -20.4, "HSE06, relaxed": -14.7}, "range_in_decades": 6.2}, "250 °C": {"prefactor_THz": 1200.0, "log10_of_the_rate_per_second": {"HSE06": -6.0, "DD-PBE0": -6.8, "HISS": -10.4, "HSE06, relaxed": -6.3}, "range_in_decades": 4.4}, "400 °C": {"prefactor_THz": 1000.0, "log10_of_the_rate_per_second": {"HSE06": -1.4, "DD-PBE0": -2.0, "HISS": -4.8, "HSE06, relaxed": -1.6}, "range_in_decades": 3.4}}, "notes": ["At the saddle, in r²SCAN, the highest filled level lies over the conduction edge or within 0.3 eV of it, so in a larger cell the band may take its electrons.", "Its prefactor is unusually large, as the modes are much softer at the saddle. The harmonic rate may be too high."]}], "notes": ["Its first way out only rearranged the O about it, while its electrons stayed on the same two metals. The search went on past such minima, and counted them as its own site."]}], "note_on_the_runs": "A run of rough relaxations has up to four, with the time of all and the steps of the longest.", "run_times": ["rough r²SCAN relaxations of a search, in our DFT code, 7 runs (167 atoms): 55 to 499 s each on 8 vCPUs (AMD EPYC).", "rough r²SCAN bands, with their saddles and descents, in our DFT code, 57 runs (167 atoms): 146 to 1,728 s each on 8 vCPUs (AMD EPYC, Intel Xeon).", "r²SCAN saddle search and single point, in our DFT code, 5 runs (167 atoms): 225 to 384 s each on 8 vCPUs (AMD EPYC).", "single points in HSE06, DD-PBE0, HISS, with the search for lower states, in our DFT code, 6 runs (167 atoms): 38 to 53 s each on one H200.", "HSE06 saddle search and single point, in our DFT code, 3 runs (167 atoms): 26 to 34 s each on one H200.", "r²SCAN relaxation and single point, in our DFT code, 4 runs (167 atoms): 192 to 256 s each on 8 vCPUs (AMD EPYC).", "HSE06 relaxation and single point, in our DFT code, 3 runs (167 atoms): 20 to 22 s each on one H200.", "the whole cell's rough r²SCAN force constants, by finite differences, in our DFT code, 4 runs (167 atoms): 161 to 204 s each on one H200.", "rough r²SCAN bands, with their saddles and descents, in our DFT code (167 atoms): 21 s on one H100.", "single points in HSE06, DD-PBE0, HISS, with the search for lower states, in our DFT code, 2 runs (167 atoms): 58 to 114 s each on one H100.", "HSE06 saddle search and single point, in our DFT code (167 atoms): 57 s on one H100.", "HSE06 relaxation and single point, in our DFT code (167 atoms): 27 s on one H100.", "the whole cell's rough r²SCAN force constants, by finite differences, in our DFT code, 3 runs (167 atoms): 196 to 231 s each on one H100.", "single points in r²SCAN, HSE06, DD-PBE0, HISS, with the search for lower states, in our DFT code, 2 runs (167 atoms): 49 to 71 s each on one H100."]}